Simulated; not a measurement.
{"material": "Ia-3d Y₃Al₅O₁₂(110) on F-43m CdSe(110)", "family": "junctions of semiconductors and insulators", "design": {"substrate": "CdSe F-43m", "film": "Y3Al5O12", "fit": 1}, "method": "One abrupt interface between two stoichiometric slabs in vacuum, at 0 K, with the film strained to the substrate. Indices are on the axes of each space group's standard setting. Each crystal was relaxed beforehand in r²SCAN+rVV10 in VASP. The learned potential PET-MAD ranked its faces and endings, and with D3 chose the arrangement, and but for magnetic metals and some other magnets set the film's thinning and inner displacements and each slab's far face, which DFT holds as they are. r²SCAN+rVV10 in our DFT code (PAW, 480 eV, dipole correction) relaxed up to 6 Å on each side of the interface, and the same atoms of each slab alone, for up to three pairs of endings. The values are those of the pair with the highest work of separation less the cost of its two cuts, which is the potential's less what the bare slabs gain in DFT. That pair's bare film is then compared, by its shape, with a table, made once beforehand, of the substrates that this library's calculations relaxed for the same cut of its face. Here the most like of them lies clearly above the lowest in a cell that tiles this one, of those with no more paired anions. So the film is also started from that lowest slab, strained to fit, and relaxed and run in the same way as the search's. It ends 0.22 J/m² lower, so the work of separation, the film's bare levels and the dipole are that film's. The field that carries the film's band edges to the interface in the joined cell is still fitted with the search's own film. Band edges are those of the unstrained bulk crystals in HSE06, plus any spin–orbit shift, lined up by the atoms' potentials in each slab's middle, and followed to the interface along any field there. The spin–orbit shifts of CdSe and Y₃Al₅O₁₂ are from r²SCAN in VASP.", "check_against_measurements": {"summary": "The valence offsets were compared with published measurements on 103 pairs, whatever face was measured, and the conduction offsets on 40, many of them derived from measured gaps. They were 0.91 and 0.93 eV off (root mean square). Half of the valence offsets were within 0.38 eV, but 19 missed by over 1 eV, and the worst by 3.9 eV. Sorted afterwards, those with a face that is said to be made neutral by a partly filled plane, or with a warning of a field, did no better than predicting no change, and those with a gap of over 6 eV were about 1.2 eV off. The work and the dipole are unchecked. About a fifth of the library was added after this comparison: most of its magnets, ordered alloys and semimetals, every crystal of over 24 atoms, and those with Pr, Nd or a noble gas.", "properties": {"valence offset": {"bar": "missed, with a mean error in a change of 0.92 eV, against a bar of 0.35 and 1.76 for predicting no change", "least_change_taken_as_resolved": "0.95 eV"}, "conduction offset": {"bar": "missed, with a mean error in a change of 0.70 eV, against a bar of 0.35 and 1.42 for predicting no change", "least_change_taken_as_resolved": "0.95 eV"}}}, "known_limit": "Our DFT code often warns that a k-mesh, which is shifted off Γ, lacks the crystal's symmetry. For 107 bulk crystals with that warning, the HSE06 gaps were within 0.1 eV of VASP's. Its effect on the slabs is untested.", "warnings": ["Only those faces of Y₃Al₅O₁₂ that have small cells were tried, so it may have one of lower energy.", "Nothing tests how far the two crystals would react in time, or whether this interface could be grown. Other faces, endings or oxygen contents can give very different values."], "caution": "Some of these results are doubtful; see the notes after them.", "substrate": {"formula": "CdSe", "space_group": "F-43m", "lattice_lengths_A": [6.111, 6.111, 6.111], "face": "(110)", "cells_in_the_ending": 1, "outer_planes_before_relaxing": "CdSe, CdSe at 2.2 Å", "on_the_relaxed_bare_face": "each element's outermost atom lies at a depth of 0.0 Å for Se and 0.7 Å for Cd", "hse06_gap_eV": 1.39, "r2scan_rvv10_gap_without_spin_orbit_coupling_eV": 1.01, "spin_orbit_coupling_included": true, "bare_ionisation_energy_eV": 6.18, "bare_electron_affinity_eV": 4.79}, "film": {"formula": "Y3Al5O12", "space_group": "Ia-3d", "lattice_lengths_A": [11.98, 11.98, 11.98], "face": "(110)", "cells_in_the_ending": 1, "outer_planes_before_relaxing": "O, YAl at 0.4 Å, O₃ at 1.0 Å, Y₂Al₂O₄ at 1.6 Å (the cut goes through a plane of O₄, and leaves it partly filled, with O)", "on_the_relaxed_bare_face": "each element's outermost atom lies at a depth of 0.0 Å for O, 0.6 Å for Y and 0.6 Å for Al", "note": "The lattice lengths are the unstrained crystal's, and the bare levels the strained film's.", "hse06_gap_eV": 6.25, "r2scan_rvv10_gap_without_spin_orbit_coupling_eV": 5.06, "spin_orbit_coupling_included": true, "bare_ionisation_energy_eV": 7.53, "bare_electron_affinity_eV": 1.29}, "fit": "1 cell of Y₃Al₅O₁₂(110) on 4 of CdSe(110), with [1-11] along [1-1-1], in 105.6 Å² and 288 atoms; the film is strained by +2.0% and +2.0% in the plane and −1.1% along its normal", "values": {"valence_offset_eV": -1.81, "conduction_offset_eV": 3.04, "work_of_separation_J_per_m2": 0.8, "shortest_distance_across_A": 2.15, "interface_dipole_eV": -0.47, "alignment": "straddling (type I), with the lower conduction edge in CdSe and the higher valence edge in CdSe"}, "standard_errors": {}, "definitions": {"valence_offset_eV": "The film's valence edge less the substrate's.", "conduction_offset_eV": "The film's conduction edge less the substrate's.", "work_of_separation_J_per_m2": "The energy to part the interface into two relaxed slabs, with the film still strained.", "shortest_distance_across_A": "The shortest distance between an atom of the substrate and one of the film.", "interface_dipole_eV": "How far joining raises the film's levels against the substrate's, from where a common vacuum level puts them."}, "search": ["the learned potential PET-MAD, with D3's dispersion, relaxed 32 placings, and has a work of separation of 1.07 J/m² for this one, against its own bare slabs", "CdSe ends, before relaxing and in one cell of its face, in CdSe, CdSe at 2.2 Å", "Y₃Al₅O₁₂ ends, before relaxing and in one cell of its face, in O, YAl at 0.4 Å, O₃ at 1.0 Å, Y₂Al₂O₄ at 1.6 Å (the cut goes through a plane of O₄, and leaves it partly filled, with O)"], "other_endings": [], "bonding": "shortest distance across 2.15 Å (O–Cd, the film's atom first); contacts within 1.17 times their covalent radii and 0.7 Å of both atoms' shortest: O–Cd 3.8 per nm² at 2.15–2.28 Å, Al–Se 1.9 per nm² at 2.39–2.51 Å, Y–Se 1.9 per nm² at 2.83–2.88 Å, Al–Cd 0.9 per nm² at 2.97 Å", "structure": {"cell_A": [[8.642, 6.111, 0.0], [-8.642, 6.111, 0.0], [0.0, 0.0, 57.6]], "symbols": "Cd Se Cd Se Cd Se Cd Se Cd Se Cd Se Cd Se Cd Se Cd Se Cd Se Cd Se Cd Se Cd Se Cd Se Cd Se Cd Se Cd Se Cd Se Cd Se Cd Se Cd Se Cd Se Cd Se Cd Se Cd Se Cd Se Cd Se Cd Se Cd Se Cd Se Cd Se Cd Se Cd Se Cd Se Cd Se Cd Se Cd Se Cd Se Cd Se Cd Se Cd Se Cd Se Cd Se Cd Se O Y Al O O O Y Y Al Al O O O O O O O O Al Al Al Al O O O O O O O O Y Y Al Al O O O O Y Y Al Al O O O O Y Y Al Al O O O O O O O O Al Al Al Al O O O O O O O O Y Y Al Al O O O O Y Y Al Al O O O O Y Y Al Al O O O O O O O O Al Al Al Al O O O O O O O O Y Y Al Al O O O O Y Y Al Al O O O O Y Y Al Al O O O O O O O O Al Al Al Al O O O O O O O O Y Y Al Al O O O O Y Y Al Al O O O O Y Y Al Al O O O O O O O O Al Al Al Al O O O O O O O O Y Y Al Al O O O Y Al O", "substrate_atoms": 88, "positions_from_the_learned_potential_A": [[-4.32, 6.59, 7.47], [-2.15, 7.8, 6.74], [-2.16, 9.18, 8.96], [4.32, 4.6, 9.13], [-4.32, 6.15, 11.29], [-2.16, 7.68, 11.2], [-2.16, 9.17, 13.39], [4.32, 4.58, 13.39], [-4.32, 6.11, 15.55], [-2.16, 7.64, 15.55], [-2.16, 9.17, 17.71], [4.32, 4.58, 17.71], [-4.32, 6.11, 19.87], [-2.16, 7.64, 19.87], [-2.16, 9.17, 22.03], [4.32, 4.58, 22.03], [-4.38, 5.93, 24.31], [-2.24, 7.49, 24.04], [-2.15, 9.08, 26.07], [4.32, 4.5, 26.29], [-4.35, 6.93, 28.37], [-1.82, 7.69, 28.2], [0.0, 0.48, 7.47], [2.17, 1.69, 6.74], [2.17, 3.07, 8.96], [0.0, 4.6, 9.13], [0.01, 0.04, 11.29], [2.16, 1.57, 11.2], [2.16, 3.06, 13.39], [-0.0, 4.58, 13.39], [0.0, 0.0, 15.55], [-6.48, 7.64, 15.55], [2.16, 3.06, 17.71], [-0.0, 4.58, 17.71], [-0.0, 0.0, 19.87], [2.16, 1.53, 19.87], [2.16, 3.06, 22.03], [0.0, 4.58, 22.03], [0.02, 0.11, 24.1], [-6.43, 7.64, 24.15], [1.98, 3.26, 26.12], [-0.06, 4.75, 26.58], [8.19, 5.82, 28.06], [1.75, 1.42, 28.01], [0.0, 6.59, 7.47], [2.17, 7.8, 6.74], [2.17, 9.18, 8.96], [0.0, 10.71, 9.13], [0.01, 6.15, 11.29], [2.16, 7.68, 11.2], [2.16, 9.17, 13.39], [0.0, 10.69, 13.39], [0.0, 6.11, 15.55], [2.16, 7.64, 15.55], [2.16, 9.17, 17.71], [0.0, 10.69, 17.71], [-0.0, 6.11, 19.87], [2.16, 7.64, 19.87], [2.16, 9.17, 22.03], [0.0, 10.69, 22.03], [-0.01, 6.11, 24.25], [2.17, 7.62, 24.2], [2.28, 9.11, 26.39], [0.04, 10.51, 26.04], [-0.13, 5.54, 29.19], [1.96, 7.42, 28.47], [4.33, 6.59, 7.47], [-2.15, 1.69, 6.74], [-2.16, 3.07, 8.96], [-4.32, 4.6, 9.13], [4.33, 6.15, 11.29], [-2.16, 1.57, 11.2], [-2.16, 3.06, 13.39], [-4.32, 4.58, 13.39], [4.32, 6.11, 15.55], [6.48, 7.64, 15.55], [-2.16, 3.06, 17.71], [-4.32, 4.58, 17.71], [4.32, 6.11, 19.87], [-2.16, 1.53, 19.87], [-2.16, 3.06, 22.03], [-4.32, 4.58, 22.03], [4.34, 6.12, 24.15], [-2.17, 1.58, 24.27], [-2.17, 3.24, 26.35], [-4.34, 4.68, 26.62], [4.26, 6.46, 27.96], [6.46, 7.62, 28.54], [-1.9, 2.26, 50.86], [-3.22, 6.38, 50.59], [-3.19, 2.97, 50.04], [3.72, 9.17, 50.43], [0.09, 4.33, 50.19], [2.31, 2.64, 50.24], [0.09, 2.07, 50.07], [2.14, 4.83, 49.75], [0.24, 7.79, 49.52], [-6.12, 4.36, 49.82], [0.85, 10.97, 49.95], [1.81, 7.29, 49.79], [-3.62, 8.08, 49.54], [-2.68, 4.61, 49.51], [-1.16, 6.78, 49.62], [-5.11, 5.84, 49.67], [3.93, 6.09, 48.98], [7.56, 6.56, 48.88], [-0.49, 11.0, 48.71], [-5.36, 8.09, 48.84], [-0.92, 4.82, 48.75], [3.3, 7.83, 48.79], [2.75, 9.65, 48.24], [-0.25, 9.11, 48.53], [-0.72, 3.02, 48.08], [3.24, 3.68, 48.04], [1.76, 1.41, 47.93], [0.76, 5.28, 47.9], [-2.42, 10.41, 47.86], [5.16, 8.37, 48.26], [-2.13, 8.02, 47.79], [-4.22, 5.03, 47.63], [-1.82, 1.64, 47.84], [4.52, 4.91, 47.82], [-1.94, 5.52, 47.26], [-4.25, 7.27, 47.24], [2.61, 7.46, 47.03], [0.1, 11.26, 47.0], [1.25, 3.3, 46.69], [1.32, 9.4, 46.53], [1.27, 6.37, 46.62], [-7.31, 6.38, 46.66], [-0.01, 7.53, 46.22], [-6.03, 5.26, 46.18], [4.49, 5.46, 46.09], [6.7, 7.28, 46.12], [4.52, 7.84, 45.67], [6.67, 4.83, 45.66], [-4.14, 7.9, 45.6], [-1.96, 4.83, 45.64], [-3.64, 4.18, 45.6], [-2.46, 8.51, 45.58], [0.83, 1.41, 45.4], [1.72, 5.2, 45.4], [3.28, 3.01, 45.24], [-0.73, 3.6, 45.24], [-0.21, 9.7, 44.74], [2.75, 9.12, 44.74], [-5.21, 4.83, 44.57], [-0.89, 1.78, 44.57], [-0.89, 7.89, 44.57], [3.44, 4.83, 44.57], [-1.57, 6.07, 44.4], [-4.53, 6.65, 44.4], [3.59, 6.65, 43.89], [7.6, 6.06, 43.89], [-2.6, 2.14, 43.74], [5.15, 4.46, 43.74], [-6.77, 5.43, 43.59], [0.67, 7.28, 43.59], [2.35, 1.78, 43.52], [0.2, 4.83, 43.52], [2.35, 7.88, 43.54], [0.19, 10.95, 43.53], [2.4, 4.22, 43.07], [0.15, 2.38, 43.07], [-1.75, 8.26, 42.89], [-4.35, 4.45, 42.89], [5.6, 6.36, 42.48], [-3.05, 6.36, 42.48], [-3.05, 9.41, 42.48], [-3.05, 3.31, 42.48], [-4.34, 8.26, 42.06], [-1.75, 4.45, 42.06], [0.15, 10.33, 41.88], [2.4, 8.5, 41.88], [0.2, 7.89, 41.43], [-6.29, 4.83, 41.43], [0.2, 1.77, 41.42], [2.35, 4.84, 41.42], [0.67, 5.43, 41.36], [-6.77, 7.28, 41.36], [5.15, 8.25, 41.21], [6.04, 4.47, 41.21], [7.6, 6.65, 41.06], [3.59, 6.06, 41.06], [-4.52, 6.07, 40.55], [-1.57, 6.65, 40.55], [-0.89, 4.83, 40.38], [3.43, 7.89, 40.38], [-0.89, 10.94, 40.38], [-5.21, 7.88, 40.38], [2.75, 3.59, 40.21], [-0.2, 3.01, 40.21], [-0.73, 9.12, 39.71], [3.27, 9.71, 39.71], [1.72, 7.52, 39.55], [0.83, 11.3, 39.55], [-2.44, 4.23, 39.4], [-3.65, 8.48, 39.4], [-1.97, 1.77, 39.34], [4.52, 4.83, 39.34], [-1.97, 7.89, 39.35], [-4.12, 4.82, 39.35], [6.72, 5.45, 38.88], [4.47, 7.27, 38.88], [-6.07, 7.51, 38.71], [-0.02, 5.21, 38.71], [1.28, 9.41, 38.29], [1.28, 3.3, 38.29], [-7.37, 6.36, 38.29], [1.27, 6.35, 38.29], [-0.03, 1.4, 37.87], [2.57, 5.21, 37.87], [-4.17, 5.44, 37.7], [-1.92, 7.28, 37.7], [-4.12, 7.88, 37.24], [-1.98, 4.83, 37.24], [4.52, 7.89, 37.23], [6.67, 4.82, 37.23], [5.0, 4.23, 37.18], [-2.45, 2.38, 37.17], [0.83, 7.52, 37.02], [-6.93, 5.2, 37.02], [3.28, 9.12, 36.87], [-0.73, 9.71, 36.87], [-0.21, 3.59, 36.36], [2.75, 3.01, 36.37], [3.43, 4.83, 36.2], [-0.89, 7.89, 36.2], [-0.89, 1.78, 36.2], [-5.21, 4.83, 36.2], [7.08, 6.07, 36.02], [4.12, 6.65, 36.03], [-5.07, 6.67, 35.54], [-1.03, 6.06, 35.55], [-2.59, 8.26, 35.39], [-3.48, 4.48, 35.42], [1.88, 5.46, 35.15], [0.66, 1.15, 35.18], [2.32, 7.85, 35.17], [0.2, 10.95, 35.13], [2.33, 1.79, 35.14], [0.22, 4.84, 35.15], [2.39, 10.33, 34.73], [0.16, 8.49, 34.66], [-1.74, 2.13, 34.53], [4.37, 4.49, 34.56], [-3.06, 6.37, 34.12], [5.62, 6.35, 34.19], [-3.0, 3.32, 34.17], [-3.04, 9.42, 34.15], [4.33, 8.26, 33.83], [-1.76, 10.56, 33.63], [0.08, 4.21, 33.51], [2.39, 2.46, 33.52], [0.2, 1.86, 32.94], [2.14, 4.86, 32.76], [0.18, 7.86, 32.99], [-6.28, 4.85, 33.09], [0.66, 11.45, 32.93], [1.91, 7.32, 32.9], [-3.52, 8.28, 32.88], [-2.63, 4.49, 32.91], [-1.14, 6.73, 32.73], [-5.0, 6.01, 32.77], [4.14, 6.14, 32.12], [7.01, 6.61, 32.05], [-0.9, 10.97, 31.91], [-5.25, 7.94, 32.02], [-0.94, 4.81, 31.97], [3.57, 7.95, 32.24], [2.73, 9.62, 31.97], [-0.19, 9.07, 31.71], [-0.98, 3.02, 31.42], [3.43, 3.62, 31.39], [1.73, 1.38, 31.37], [0.67, 5.24, 31.18], [-2.35, 10.3, 30.93], [4.83, 8.55, 31.08], [-2.2, 7.87, 31.03], [-4.01, 4.85, 31.04], [-2.17, 1.85, 31.0], [4.74, 4.71, 31.34], [-1.97, 5.52, 30.55], [-4.24, 7.18, 30.61], [0.17, 11.41, 30.22], [1.4, 9.54, 30.24], [-7.01, 6.38, 30.08], [-5.88, 5.06, 29.78]], "relaxed_positions_A": [[-4.32, 6.59, 7.47], [-2.15, 7.8, 6.74], [-2.16, 9.18, 8.96], [4.32, 4.6, 9.13], [-4.32, 6.15, 11.29], [-2.16, 7.68, 11.2], [-2.16, 9.17, 13.39], [4.32, 4.58, 13.39], [-4.32, 6.11, 15.55], [-2.16, 7.64, 15.55], [-2.16, 9.17, 17.71], [4.32, 4.58, 17.71], [-4.32, 6.11, 19.87], [-2.16, 7.64, 19.87], [-2.16, 9.17, 22.03], [4.32, 4.58, 22.03], [-4.39, 5.93, 24.32], [-2.25, 7.48, 24.03], [-2.19, 9.07, 26.08], [4.3, 4.52, 26.3], [-4.35, 6.95, 28.39], [-1.83, 7.68, 28.19], [0.0, 0.48, 7.47], [2.17, 1.69, 6.74], [2.17, 3.07, 8.96], [0.0, 4.6, 9.13], [0.01, 0.04, 11.29], [2.16, 1.57, 11.2], [2.16, 3.06, 13.39], [0.0, 4.58, 13.39], [0.0, 0.0, 15.55], [-6.48, 7.64, 15.55], [2.16, 3.06, 17.71], [0.0, 4.58, 17.71], [0.0, 0.0, 19.87], [2.16, 1.53, 19.87], [2.16, 3.06, 22.03], [0.0, 4.58, 22.03], [0.02, 0.12, 24.11], [-6.43, 7.65, 24.15], [1.97, 3.25, 26.15], [-0.08, 4.74, 26.57], [8.17, 5.75, 28.09], [1.75, 1.36, 27.97], [0.0, 6.59, 7.47], [2.17, 7.8, 6.74], [2.17, 9.18, 8.96], [0.0, 10.71, 9.13], [0.01, 6.15, 11.29], [2.16, 7.68, 11.2], [2.16, 9.17, 13.39], [0.0, 10.69, 13.39], [0.0, 6.11, 15.55], [2.16, 7.64, 15.55], [2.16, 9.17, 17.71], [0.0, 10.69, 17.71], [0.0, 6.11, 19.87], [2.16, 7.64, 19.87], [2.16, 9.17, 22.03], [0.0, 10.69, 22.03], [-0.01, 6.11, 24.25], [2.17, 7.62, 24.19], [2.25, 9.11, 26.39], [0.01, 10.5, 26.01], [-0.12, 5.51, 29.21], [1.92, 7.42, 28.45], [4.33, 6.59, 7.47], [-2.15, 1.69, 6.74], [-2.16, 3.07, 8.96], [-4.32, 4.6, 9.13], [4.33, 6.15, 11.29], [-2.16, 1.57, 11.2], [-2.16, 3.06, 13.39], [-4.32, 4.58, 13.39], [4.32, 6.11, 15.55], [6.48, 7.64, 15.55], [-2.16, 3.06, 17.71], [-4.32, 4.58, 17.71], [4.32, 6.11, 19.87], [-2.16, 1.53, 19.87], [-2.16, 3.06, 22.03], [-4.32, 4.58, 22.03], [4.34, 6.12, 24.16], [-2.17, 1.58, 24.26], [-2.17, 3.22, 26.35], [-4.35, 4.65, 26.61], [4.23, 6.48, 28.0], [6.46, 7.6, 28.54], [-1.89, 2.26, 50.88], [-3.21, 6.38, 50.6], [-3.19, 2.97, 50.05], [3.73, 9.17, 50.44], [0.1, 4.33, 50.2], [2.32, 2.64, 50.25], [0.1, 2.07, 50.08], [2.14, 4.83, 49.76], [0.24, 7.78, 49.54], [-6.11, 4.36, 49.83], [0.86, 10.97, 49.96], [1.82, 7.29, 49.8], [-3.61, 8.08, 49.55], [-2.68, 4.61, 49.52], [-1.15, 6.78, 49.63], [-5.1, 5.83, 49.69], [3.94, 6.09, 48.99], [7.57, 6.56, 48.89], [-0.48, 11.0, 48.72], [-5.35, 8.08, 48.85], [-0.91, 4.81, 48.77], [3.31, 7.83, 48.81], [2.75, 9.65, 48.25], [-0.25, 9.1, 48.54], [-0.71, 3.02, 48.09], [3.24, 3.68, 48.05], [1.77, 1.41, 47.94], [0.77, 5.28, 47.91], [-2.42, 10.41, 47.87], [5.17, 8.37, 48.27], [-2.12, 8.02, 47.8], [-4.21, 5.03, 47.64], [-1.81, 1.64, 47.85], [4.52, 4.91, 47.83], [-1.93, 5.52, 47.27], [-4.25, 7.27, 47.25], [2.62, 7.46, 47.04], [0.1, 11.26, 47.01], [1.26, 3.3, 46.7], [1.32, 9.4, 46.54], [1.27, 6.37, 46.63], [-7.3, 6.38, 46.67], [0.0, 7.53, 46.23], [-6.02, 5.26, 46.19], [4.5, 5.46, 46.11], [6.71, 7.28, 46.14], [4.53, 7.84, 45.68], [6.67, 4.83, 45.67], [-4.13, 7.9, 45.61], [-1.95, 4.83, 45.65], [-3.63, 4.17, 45.61], [-2.45, 8.51, 45.59], [0.84, 1.41, 45.41], [1.72, 5.2, 45.41], [3.28, 3.01, 45.26], [-0.72, 3.6, 45.26], [-0.2, 9.7, 44.75], [2.76, 9.12, 44.75], [-5.2, 4.83, 44.58], [-0.88, 1.78, 44.58], [-0.88, 7.89, 44.58], [3.44, 4.83, 44.58], [-1.56, 6.07, 44.41], [-4.52, 6.65, 44.41], [3.6, 6.65, 43.91], [7.6, 6.06, 43.91], [-2.6, 2.14, 43.75], [5.16, 4.46, 43.75], [-6.76, 5.43, 43.6], [0.68, 7.28, 43.6], [2.35, 1.78, 43.54], [0.21, 4.83, 43.54], [2.36, 7.88, 43.55], [0.2, 10.95, 43.55], [2.41, 4.22, 43.08], [0.15, 2.38, 43.08], [-1.74, 8.26, 42.9], [-4.34, 4.45, 42.91], [5.6, 6.36, 42.49], [-3.04, 6.36, 42.49], [-3.04, 9.41, 42.49], [-3.04, 3.31, 42.49], [-4.34, 8.26, 42.07], [-1.74, 4.45, 42.07], [0.15, 10.33, 41.89], [2.41, 8.5, 41.89], [0.21, 7.89, 41.44], [-6.29, 4.83, 41.44], [0.2, 1.77, 41.43], [2.36, 4.84, 41.43], [0.68, 5.43, 41.37], [-6.76, 7.28, 41.37], [5.16, 8.25, 41.22], [6.04, 4.47, 41.22], [7.6, 6.65, 41.07], [3.6, 6.06, 41.07], [-4.52, 6.07, 40.57], [-1.57, 6.65, 40.57], [-0.88, 4.83, 40.39], [3.44, 7.88, 40.39], [-0.88, 10.94, 40.4], [-5.2, 7.88, 40.39], [2.75, 3.59, 40.22], [-0.2, 3.01, 40.22], [-0.72, 9.12, 39.72], [3.28, 9.71, 39.72], [1.72, 7.52, 39.57], [0.84, 11.3, 39.57], [-2.44, 4.23, 39.41], [-3.64, 8.48, 39.41], [-1.97, 1.77, 39.35], [4.53, 4.83, 39.35], [-1.96, 7.89, 39.36], [-4.12, 4.82, 39.36], [6.73, 5.45, 38.89], [4.47, 7.27, 38.9], [-6.07, 7.51, 38.72], [-0.02, 5.21, 38.72], [1.28, 9.41, 38.3], [1.28, 3.3, 38.3], [-7.37, 6.36, 38.3], [1.28, 6.35, 38.3], [-0.02, 1.4, 37.88], [2.58, 5.21, 37.89], [-4.17, 5.44, 37.71], [-1.91, 7.28, 37.71], [-4.11, 7.88, 37.25], [-1.97, 4.83, 37.25], [4.52, 7.89, 37.24], [6.68, 4.82, 37.24], [5.0, 4.23, 37.19], [-2.44, 2.38, 37.19], [0.84, 7.52, 37.04], [-6.92, 5.2, 37.04], [3.28, 9.12, 36.88], [-0.72, 9.71, 36.88], [-0.2, 3.59, 36.38], [2.76, 3.01, 36.38], [3.44, 4.83, 36.21], [-0.88, 7.89, 36.21], [-0.88, 1.77, 36.21], [-5.2, 4.83, 36.21], [7.08, 6.07, 36.04], [4.12, 6.65, 36.04], [-5.06, 6.67, 35.54], [-1.02, 6.06, 35.55], [-2.58, 8.26, 35.4], [-3.48, 4.48, 35.42], [1.89, 5.45, 35.16], [0.66, 1.16, 35.18], [2.32, 7.85, 35.19], [0.21, 10.95, 35.14], [2.34, 1.79, 35.15], [0.22, 4.84, 35.17], [2.4, 10.32, 34.74], [0.16, 8.49, 34.67], [-1.73, 2.14, 34.54], [4.36, 4.49, 34.57], [-3.05, 6.37, 34.14], [5.63, 6.35, 34.22], [-2.99, 3.32, 34.19], [-3.04, 9.43, 34.16], [4.34, 8.26, 33.84], [-1.76, 10.57, 33.63], [0.09, 4.21, 33.52], [2.4, 2.47, 33.53], [0.2, 1.86, 32.94], [2.15, 4.86, 32.77], [0.19, 7.87, 33.0], [-6.27, 4.85, 33.11], [0.67, 11.44, 32.94], [1.91, 7.32, 32.9], [-3.52, 8.28, 32.89], [-2.62, 4.49, 32.92], [-1.13, 6.73, 32.74], [-5.0, 6.01, 32.78], [4.15, 6.14, 32.12], [7.03, 6.62, 32.05], [-0.89, 10.97, 31.92], [-5.25, 7.94, 32.03], [-0.93, 4.82, 31.99], [3.59, 7.95, 32.26], [2.75, 9.62, 31.99], [-0.18, 9.07, 31.72], [-0.98, 3.03, 31.42], [3.44, 3.63, 31.4], [1.73, 1.38, 31.36], [0.68, 5.24, 31.19], [-2.34, 10.31, 30.92], [4.83, 8.54, 31.08], [-2.2, 7.87, 31.04], [-4.0, 4.85, 31.06], [-2.16, 1.85, 31.01], [4.75, 4.7, 31.35], [-1.96, 5.53, 30.55], [-4.23, 7.18, 30.62], [0.18, 11.39, 30.22], [1.43, 9.53, 30.27], [-7.0, 6.37, 30.09], [-5.86, 5.05, 29.79]], "largest_force_eV_per_A": 0.076}, "notes_on_the_results": {"warnings": ["Y₃Al₅O₁₂'s bare levels, and so the dipole, are those of its partly filled plane, and may be far from a real surface's. So may the line-up, where the crystals hardly bond.", "Alone, the slab of Y₃Al₅O₁₂ has rearranged, moving an atom of O by 2.9 Å. Its bare levels are that slab's, and the work is measured against it.", "The joined cell is the search's own, and wasn't started again from the lower bare film, so it may not be the lowest. A lower one would have a higher work, and could have another line-up and dipole.", "The comparison with measurements had each search's own bare slabs and joined cell, so it doesn't test a work that is found this way."]}, "run_times": ["structure search with the learned potential PET-MAD and D3 (288 atoms): 897 s on 16 vCPUs (AMD EPYC).", "r²SCAN+rVV10 potentials and edges of a bulk crystal in our DFT code, 2 runs (2 to 80 atoms): 6 to 13 s each on 16 vCPUs (AMD EPYC, Intel Xeon).", "HSE06 band edges of a bulk crystal in our DFT code (2 atoms): 11 s on 16 vCPUs (Intel Xeon).", "HSE06 band edges of a bulk crystal in our DFT code (80 atoms): 28 s on 60 vCPUs (AMD EPYC).", "r²SCAN+rVV10 relaxation of a slab in our DFT code, 3 runs (88 to 288 atoms): 125 to 1,507 s each on 16 vCPUs (AMD EPYC, Intel Xeon).", "r²SCAN+rVV10 single point of a slab in our DFT code, 3 runs (88 to 288 atoms): 60 to 403 s each on 16 vCPUs (AMD EPYC).", "r²SCAN+rVV10 relaxation of the film that starts from the table's slab in our DFT code (200 atoms): 161 s on 16 vCPUs (Intel Xeon).", "r²SCAN+rVV10 single point of the film that starts from the table's slab in our DFT code (200 atoms): 364 s on 16 vCPUs (Intel Xeon).", "HSE06 band edges of CdSe, at listed points and over the zone, in our DFT code (2 atoms): 10 s on 16 vCPUs (AMD EPYC).", "HSE06 band edges of Y₃Al₅O₁₂, at listed points and over the zone, in our DFT code (80 atoms): 61 s on 16 vCPUs (AMD EPYC)."]}